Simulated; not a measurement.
{"formula": "SbB2O4F", "space_group": "P3_2", "property": "dielectric response", "method": {"name": "r²SCAN perturbation theory, at 0 K", "program": "dft", "known_error": "In our tests against measurements, in r²SCAN, electronic permittivities of main-group and closed-shell compounds were typically 4% too high (65 crystals), and static ones under 20 were 4% off (85, mostly measured at room temperature)."}, "notes": ["The indices and the reflectance, at normal incidence, hold well below the gap and above the vibrations, and the polarisability is by Clausius and Mossotti's relation. A single permittivity is a mean over directions, and the single index and the reflectance follow from the mean electronic permittivity. The principal indices are listed lowest first, and the birefringence is their spread.", "Tensors have x along a and y in the plane of a and b, and a Born tensor is that of the atom at its site's listed position, with a row for each direction of the field. An element's sites are numbered in the structure's order.", "The listed frequencies are harmonic, at Γ and transverse, with each degenerate set given once. Stability away from Γ wasn't calculated.", "The static permittivity is for a cell that keeps its shape, so it leaves out any part from a piezoelectric strain.", "The values leave out spin–orbit coupling.", "The remaining notes are on the crystal's structure and ground state.", "The gap in r²SCAN is typically 20 to 30% too narrow, by our tests.", "With spin–orbit coupling a gap in r²SCAN is usually too narrow, so it needn't be nearer the real one than the gap without."], "values": {"static_permittivity": 14.9, "electronic_permittivity": 3.49, "ionic_permittivity": 11.4, "refractive_index": 1.87, "principal_refractive_indices": [1.849, 1.849, 1.908], "birefringence": 0.059, "reflectance_below_the_gap": 0.092, "electronic_polarisability_Å3_per_formula_unit": 9.15, "static_permittivity_tensor": [[16.3, 0, 0], [0, 16.3, 0], [0, 0, 12.2]], "electronic_permittivity_tensor": [[3.42, 0, 0], [0, 3.42, 0], [0, 0, 3.64]], "born_charges_e": [{"site": "Sb", "mean": 4.18, "tensor": [[4.67, -0.82, 0.42], [-0.55, 3.56, 0.17], [0.36, 0.58, 4.3]]}, {"site": "B1", "mean": 2.52, "tensor": [[2.25, 0.04, -0.32], [0.16, 2.24, 0.13], [-0.34, -0.13, 3.08]]}, {"site": "B2", "mean": 2.65, "tensor": [[2.66, 0.39, -0.46], [-0.29, 2.93, -0.07], [-0.07, -0.39, 2.36]]}, {"site": "O1", "mean": -2.02, "tensor": [[-2.59, -0.64, 0.06], [-0.94, -1.2, 0.17], [0.42, 0.05, -2.26]]}, {"site": "O2", "mean": -2.08, "tensor": [[-2.33, -0.07, 0.11], [-0.08, -1.88, -0.48], [0.18, -0.46, -2.03]]}, {"site": "O3", "mean": -2.06, "tensor": [[-2.41, -1.01, -0.54], [-0.8, -1.55, -0.17], [-0.28, -0.34, -2.24]]}, {"site": "O4", "mean": -2.06, "tensor": [[-1.67, -1.2, -0.12], [-0.69, -2.38, 0.14], [-0.19, 0.24, -2.11]]}, {"site": "F", "mean": -1.13, "tensor": [[-1.01, -0.41, -0.2], [-0.52, -1.29, -0.3], [-0.24, -0.27, -1.1]]}], "infrared_active_frequencies_cm-1": [101, 103, 114, 125, 139, 140, 163, 165, 174, 196, 213, 247, 268, 316, 322, 340, 394, 423, 442, 460, 478, 517, 542, 543, 580, 592, 615, 650, 680, 724, 762, 769, 850, 853, 892, 896, 921, 942, 956, 992, 999, 1040, 1043, 1070, 1071, 1127], "permittivity_that_each_adds": [3.41, 0.11, 1.65, 0.42, 0.0, 0.56, 0.14, 0.26, 0.68, 1.09, 0.82, 0.04, 0.31, 0.02, 0.09, 0.04, 0.01, 0.01, 0.01, 0.02, 0.07, 0.04, 0.0, 0.01, 0.02, 0.09, 0.01, 0.0, 0.01, 0.12, 0.01, 0.2, 0.0, 0.16, 0.0, 0.03, 0.06, 0.17, 0.09, 0.26, 0.22, 0.06, 0.03, 0.07, 0.01, 0.0], "other_optical_frequencies_cm-1": [], "highest_polar_longitudinal_frequency_cm-1": 1171}, "structure": {"cell": {"a": 6.771, "c": 6.382}, "sites": [["Sb", "3a", 0.0338, 0.2754, 0], ["B", "3a", 0.0331, 0.3039, 0.4401], ["B", "3a", 0.5434, 0.3077, 0.993], ["O", "3a", 0.0711, 0.9003, 0.6349], ["O", "3a", 0.3132, 0.1435, 0.9247], ["O", "3a", 0.4546, 0.0521, 0.6129], ["O", "3a", 0.5547, 0.2884, 0.2202], ["F", "3a", 0.2252, 0.4737, 0.5441]], "relaxed_in": "r²SCAN", "starting_structure": "a guess, made by putting other elements into another crystal's structure, and relaxing or resizing it with learned potentials"}, "ground_state": {"method": "r²SCAN", "program": "dft", "energy_above_hull_meV_per_atom": 8, "magnetic_order": "none"}, "notes_on_the_results": {"notes": ["Of the 11.4 that the ions add to the mean permittivity, 3.41 comes from the vibration at 101 cm⁻¹ (kinetic energy 50% Sb, 24% O and 22% F), 1.65 from that at 114 cm⁻¹ (41% Sb, 29% O and 26% F) and 1.09 from that at 196 cm⁻¹ (45% Sb, 32% O and 15% F). The polar vibrations' mean frequency, weighted by what each adds and taken over inverse squares, is 136 cm⁻¹.", "The lowest optical vibration's kinetic energy is 50% Sb, 24% O and 22% F, and the highest one's 70% B and 30% O."]}, "run_times": {"this_property": ["r²SCAN DFPT Γ-point phonons, permittivity and Born charges with their ground state (24 atoms, 4×4×4 k-mesh, further k-points of its own for the field's response): 57 s on 16 vCPUs (AMD EPYC)."]}}